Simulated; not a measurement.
{"material": "Fddd RuAl₂(001) on P6₃/mmc InSe(0001)", "family": "junctions of semiconductors and insulators", "design": {"substrate": "InSe", "film": "RuAl2", "fit": 1}, "method": "One abrupt interface between two stoichiometric slabs in vacuum, at 0 K, with the film strained to the substrate. Indices are on the axes of each space group's standard setting. Each crystal was relaxed beforehand in r²SCAN+rVV10 in VASP. The learned potential PET-MAD ranked its faces and endings, and with D3 chose the arrangement, and but for magnetic metals and some other magnets set the film's thinning and inner displacements and each slab's far face, which DFT holds as they are. r²SCAN+rVV10 in our DFT code (PAW, 480 eV, dipole correction) relaxed up to 6 Å on each side of the interface, and the same atoms of each slab alone, for up to three pairs of endings. The values are those of the pair with the highest work of separation less the cost of its two cuts, which is the potential's less what the bare slabs gain in DFT. Band edges are those of the unstrained bulk crystals in HSE06, plus any spin–orbit shift from r²SCAN in VASP, lined up by the atoms' potentials in each slab's middle, and followed to the interface along any field there.", "check_against_measurements": {"summary": "The valence offsets were compared with published measurements on 103 pairs, whatever face was measured, and the conduction offsets on 40, many of them derived from measured gaps. They were 0.91 and 0.93 eV off (root mean square). Half of the valence offsets were within 0.38 eV, but 19 missed by over 1 eV, and the worst by 3.9 eV. Sorted afterwards, those with a face that is said to be made neutral by a partly filled plane, or with a warning of a field, did no better than predicting no change, and those with a gap of over 6 eV were about 1.2 eV off. The work and the dipole are unchecked. About a fifth of the library was added after this comparison: most of its magnets, ordered alloys and semimetals, every crystal of over 24 atoms, and those with Pr, Nd or a noble gas.", "properties": {"valence offset": {"bar": "missed, with a mean error in a change of 0.92 eV, against a bar of 0.35 and 1.76 for predicting no change", "least_change_taken_as_resolved": "0.95 eV"}, "conduction offset": {"bar": "missed, with a mean error in a change of 0.70 eV, against a bar of 0.35 and 1.42 for predicting no change", "least_change_taken_as_resolved": "0.95 eV"}}}, "warnings": ["Nothing tests how far the two crystals would react in time, or whether this interface could be grown. Other faces, endings or oxygen contents can give very different values."], "caution": "Some of these results are doubtful; see the notes after them.", "substrate": {"formula": "InSe", "space_group": "P6_3/mmc", "lattice_lengths_A": [4.026, 4.026, 16.911], "face": "(0001)", "cells_in_the_ending": 1, "outer_planes_before_relaxing": "Se, In at 1.3 Å", "on_the_relaxed_bare_face": "each element's outermost atom lies at a depth of 0.0 Å for Se and 1.3 Å for In", "hse06_gap_eV": 1.12, "r2scan_rvv10_gap_without_spin_orbit_coupling_eV": 0.81, "spin_orbit_coupling_included": true, "bare_ionisation_energy_eV": 5.69, "bare_electron_affinity_eV": 4.57}, "film": {"formula": "RuAl2", "space_group": "Fddd", "lattice_lengths_A": [4.699, 7.963, 8.772], "face": "(001)", "cells_in_the_ending": 1, "outer_planes_before_relaxing": "RuAl₂, RuAl₂ at 2.2 Å", "on_the_relaxed_bare_face": "each element's outermost atom lies at a depth of 0.0 Å for Al and 0.1 Å for Ru", "note": "The lattice lengths are the unstrained crystal's, and the bare levels the strained film's.", "hse06_gap_eV": 0.59, "r2scan_rvv10_gap_without_spin_orbit_coupling_eV": 0.18, "spin_orbit_coupling_included": true, "bare_ionisation_energy_eV": 4.43, "bare_electron_affinity_eV": 3.84}, "fit": "3 cells of RuAl₂(001) on 4 of InSe(0001), with [310] along [11-20], in 56.1 Å² and 147 atoms; the film is strained by +1.1% and −1.1% in the plane and +0.3% along its normal", "values": {"valence_offset_eV": 1.19, "conduction_offset_eV": 0.66, "work_of_separation_J_per_m2": 0.66, "shortest_distance_across_A": 2.56, "interface_dipole_eV": -0.07, "alignment": "a broken gap (type III), with the lower conduction edge in InSe and the higher valence edge in RuAl₂"}, "standard_errors": {"valence_offset_eV": 0.2, "conduction_offset_eV": 0.2, "interface_dipole_eV": 0.2}, "definitions": {"valence_offset_eV": "The film's valence edge less the substrate's.", "conduction_offset_eV": "The film's conduction edge less the substrate's.", "work_of_separation_J_per_m2": "The energy to part the interface into two relaxed slabs, with the film still strained.", "shortest_distance_across_A": "The shortest distance between an atom of the substrate and one of the film.", "interface_dipole_eV": "How far joining raises the film's levels against the substrate's, from where a common vacuum level puts them.", "standard_errors": "Rough allowances for tied endings, a field in a slab, charge in r²SCAN's bands or a semimetal's gap on the k-mesh. They aren't statistical, and leave out the method's own error."}, "search": ["the learned potential PET-MAD, with D3's dispersion, relaxed 32 placings, and has a work of separation of 0.65 J/m² for this one", "InSe ends, before relaxing and in one cell of its face, in Se, In at 1.3 Å", "RuAl₂ ends, before relaxing and in one cell of its face, in RuAl₂, RuAl₂ at 2.2 Å"], "other_endings": [], "bonding": "shortest distance across 2.56 Å (Ru–Se, the film's atom first); contacts within 1.17 times their covalent radii and 0.7 Å of both atoms' shortest: Ru–Se 5.3 per nm² at 2.56–2.58 Å, Al–Se 1.8 per nm² at 2.62 Å", "structure": {"cell_A": [[8.051, 0.0, 0.0], [-4.026, 6.973, 0.0], [0.0, 0.0, 60.48]], "symbols": "Se In In Se Se In In Se Se In In Se Se In In Se Se In In Se Se In In Se Se In In Se Se In In Se Se In In Se Se In In Se Se In In Se Se In In Se Ru Al Al Ru Al Al Ru Al Al Ru Al Al Ru Al Al Ru Al Al Ru Al Al Ru Al Al Ru Al Al Ru Al Al Ru Al Al Ru Al Al Ru Al Al Ru Al Al Ru Al Al Ru Al Al Ru Al Al Ru Al Al Ru Al Al Ru Al Al Ru Al Al Ru Al Al Ru Al Al Ru Al Al Ru Al Al Ru Al Al Ru Al Al Ru Al Al Ru Al Al Ru Al Al Ru Al Al Ru Al Al Ru Al Al", "substrate_atoms": 48, "positions_from_the_learned_potential_A": [[0.01, 2.33, 6.81], [2.02, 1.17, 8.08], [2.01, 1.16, 10.88], [0.0, 2.32, 12.15], [2.01, 1.16, 15.28], [0.0, 2.32, 16.54], [0.0, 2.32, 19.34], [2.01, 1.16, 20.6], [0.0, 2.32, 23.73], [2.02, 1.18, 24.98], [2.33, 1.25, 27.78], [0.19, 1.94, 29.23], [-2.01, 5.82, 6.81], [0.01, 4.66, 8.08], [0.0, 4.65, 10.88], [-2.01, 5.81, 12.15], [0.0, 4.65, 15.28], [-2.01, 5.81, 16.54], [-2.01, 5.81, 19.34], [0.0, 4.65, 20.6], [-2.01, 5.81, 23.73], [0.02, 4.64, 24.99], [0.06, 4.3, 27.79], [-1.98, 5.75, 28.72], [4.03, 2.33, 6.81], [6.04, 1.17, 8.08], [6.04, 1.16, 10.88], [4.03, 2.32, 12.15], [6.04, 1.16, 15.28], [4.03, 2.32, 16.54], [4.03, 2.32, 19.34], [6.04, 1.16, 20.6], [4.03, 2.32, 23.73], [6.03, 1.16, 25.0], [6.03, 1.19, 27.84], [4.22, 2.64, 29.26], [2.02, 5.82, 6.81], [4.03, 4.66, 8.08], [4.03, 4.65, 10.88], [2.01, 5.81, 12.15], [4.03, 4.65, 15.28], [2.01, 5.81, 16.54], [2.01, 5.81, 19.34], [4.03, 4.65, 20.6], [2.01, 5.81, 23.73], [4.0, 4.64, 24.99], [3.76, 4.84, 27.78], [1.66, 5.88, 29.27], [2.68, 4.62, 53.47], [-0.04, 4.62, 53.67], [1.37, 2.3, 53.67], [2.68, 6.94, 51.32], [1.34, 4.65, 51.4], [-0.01, 2.27, 51.4], [0.66, 5.79, 49.16], [1.99, 3.44, 49.19], [-0.66, 3.49, 49.19], [0.67, 3.46, 47.0], [-0.66, 1.16, 47.0], [1.99, 5.76, 47.0], [2.68, 4.62, 44.8], [-0.02, 4.6, 44.8], [1.36, 2.33, 44.8], [2.68, 6.95, 42.6], [1.36, 4.65, 42.6], [-0.02, 2.27, 42.6], [0.67, 5.78, 40.4], [1.99, 3.44, 40.4], [-0.66, 3.49, 40.41], [0.67, 3.46, 38.2], [-0.66, 1.16, 38.2], [1.99, 5.76, 38.21], [2.68, 4.62, 36.04], [-0.03, 4.6, 36.02], [1.35, 2.33, 36.02], [2.69, 6.95, 33.87], [1.35, 4.66, 33.85], [-0.02, 2.28, 33.83], [0.72, 5.78, 31.69], [2.03, 3.46, 31.69], [-0.7, 3.52, 31.62], [-1.35, 6.95, 53.47], [3.98, 6.94, 53.67], [-2.66, 4.62, 53.67], [2.68, 2.3, 51.32], [-2.69, 6.97, 51.4], [4.01, 4.59, 51.4], [0.66, 1.14, 49.16], [-2.03, 5.76, 49.19], [3.37, 5.81, 49.19], [4.69, 5.79, 47.0], [3.37, 3.49, 47.0], [1.99, 1.11, 47.0], [-1.35, 6.95, 44.8], [4.01, 6.92, 44.8], [-2.67, 4.65, 44.8], [2.68, 2.3, 42.6], [1.36, 0.0, 42.6], [4.01, 4.6, 42.6], [0.67, 1.14, 40.4], [-2.03, 5.76, 40.4], [3.37, 5.81, 40.41], [4.69, 5.79, 38.2], [3.37, 3.49, 38.2], [1.99, 1.11, 38.21], [-1.35, 6.95, 36.03], [4.03, 6.93, 36.0], [-2.68, 4.65, 36.02], [2.67, 2.29, 33.87], [-2.65, 6.93, 33.74], [4.0, 4.6, 33.83], [0.62, 1.2, 31.66], [-2.0, 5.75, 31.32], [3.4, 5.83, 31.61], [6.7, 2.3, 53.47], [3.98, 2.3, 53.67], [1.37, 6.95, 53.67], [-1.35, 4.62, 51.32], [5.36, 2.32, 51.4], [-0.01, 6.92, 51.4], [4.69, 3.46, 49.16], [6.02, 1.12, 49.19], [3.37, 1.16, 49.19], [4.69, 1.14, 47.0], [-0.66, 5.81, 47.0], [6.02, 3.44, 47.0], [6.7, 2.3, 44.8], [4.01, 2.27, 44.8], [5.38, 0.0, 44.8], [-1.35, 4.62, 42.6], [5.38, 2.33, 42.6], [-0.02, 6.92, 42.6], [4.69, 3.46, 40.4], [6.02, 1.11, 40.4], [3.37, 1.16, 40.41], [4.69, 1.14, 38.2], [-0.66, 5.81, 38.2], [6.02, 3.44, 38.21], [6.71, 2.3, 36.03], [4.0, 2.27, 36.03], [5.39, 0.0, 36.03], [-1.35, 4.64, 33.85], [5.38, 2.35, 33.85], [-0.01, 6.93, 33.83], [4.68, 3.41, 31.68], [6.02, 1.12, 31.7], [3.29, 1.12, 31.62]], "relaxed_positions_A": [[0.01, 2.33, 6.81], [2.02, 1.17, 8.08], [2.01, 1.16, 10.88], [0.0, 2.32, 12.15], [2.01, 1.16, 15.28], [0.0, 2.32, 16.54], [0.0, 2.32, 19.34], [2.01, 1.16, 20.6], [0.0, 2.32, 23.73], [2.02, 1.17, 24.99], [2.34, 1.23, 27.79], [0.18, 1.9, 29.23], [-2.01, 5.82, 6.81], [0.01, 4.66, 8.08], [0.0, 4.65, 10.88], [-2.01, 5.81, 12.15], [0.0, 4.65, 15.28], [-2.01, 5.81, 16.54], [-2.01, 5.81, 19.34], [0.0, 4.65, 20.6], [-2.01, 5.81, 23.73], [-0.01, 4.64, 25.0], [0.13, 4.29, 27.79], [-1.93, 5.72, 28.73], [4.03, 2.33, 6.81], [6.04, 1.17, 8.08], [6.04, 1.16, 10.88], [4.03, 2.32, 12.15], [6.04, 1.16, 15.28], [4.03, 2.32, 16.54], [4.03, 2.32, 19.34], [6.04, 1.16, 20.6], [4.03, 2.32, 23.73], [6.03, 1.17, 25.0], [6.04, 1.14, 27.84], [4.27, 2.63, 29.24], [2.02, 5.82, 6.81], [4.03, 4.66, 8.08], [4.03, 4.65, 10.88], [2.01, 5.81, 12.15], [4.03, 4.65, 15.28], [2.01, 5.81, 16.54], [2.01, 5.81, 19.34], [4.03, 4.65, 20.6], [2.01, 5.81, 23.73], [4.01, 4.65, 24.99], [3.81, 4.81, 27.79], [1.69, 5.86, 29.3], [2.69, 4.61, 53.51], [-0.03, 4.61, 53.71], [1.38, 2.29, 53.71], [2.69, 6.94, 51.36], [1.35, 4.64, 51.44], [0.0, 2.26, 51.44], [0.68, 5.78, 49.2], [2.0, 3.43, 49.23], [-0.65, 3.48, 49.23], [0.68, 3.45, 47.04], [-0.65, 1.16, 47.04], [2.0, 5.75, 47.04], [2.69, 4.62, 44.84], [-0.01, 4.59, 44.84], [1.37, 2.32, 44.84], [2.69, 6.94, 42.64], [1.37, 4.64, 42.64], [-0.01, 2.27, 42.64], [0.68, 5.78, 40.44], [2.0, 3.43, 40.44], [-0.65, 3.48, 40.44], [0.68, 3.45, 38.24], [-0.65, 1.16, 38.24], [2.0, 5.75, 38.25], [2.69, 4.62, 36.05], [-0.02, 4.6, 36.05], [1.36, 2.32, 36.06], [2.71, 6.94, 33.87], [1.36, 4.65, 33.88], [-0.0, 2.27, 33.85], [0.73, 5.77, 31.69], [2.05, 3.45, 31.71], [-0.7, 3.5, 31.64], [-1.34, 6.94, 53.51], [3.99, 6.94, 53.71], [-2.65, 4.61, 53.71], [2.69, 2.29, 51.36], [-2.68, 6.96, 51.44], [4.03, 4.59, 51.44], [0.68, 1.13, 49.2], [-2.02, 5.76, 49.23], [3.38, 5.8, 49.23], [4.7, 5.78, 47.04], [3.38, 3.48, 47.04], [2.0, 1.1, 47.04], [-1.34, 6.94, 44.84], [4.02, 6.91, 44.84], [-2.66, 4.64, 44.84], [2.69, 2.29, 42.64], [1.37, -0.01, 42.64], [4.02, 4.59, 42.64], [0.68, 1.13, 40.44], [-2.02, 5.75, 40.44], [3.38, 5.8, 40.44], [4.7, 5.78, 38.24], [3.38, 3.48, 38.24], [2.0, 1.1, 38.25], [-1.34, 6.94, 36.04], [4.05, 6.92, 36.03], [-2.66, 4.64, 36.05], [2.69, 2.28, 33.87], [-2.64, 6.91, 33.77], [4.01, 4.58, 33.86], [0.65, 1.21, 31.65], [-1.96, 5.74, 31.34], [3.44, 5.83, 31.64], [6.71, 2.29, 53.51], [3.99, 2.29, 53.71], [1.38, 6.94, 53.71], [-1.34, 4.61, 51.36], [5.37, 2.32, 51.44], [0.0, 6.91, 51.44], [4.7, 3.45, 49.2], [6.03, 1.11, 49.23], [3.38, 1.15, 49.23], [4.7, 1.13, 47.04], [-0.65, 5.8, 47.04], [6.03, 3.43, 47.04], [6.72, 2.29, 44.84], [4.02, 2.27, 44.84], [5.39, -0.01, 44.84], [-1.34, 4.62, 42.64], [5.39, 2.32, 42.64], [-0.01, 6.91, 42.64], [4.7, 3.45, 40.44], [6.03, 1.1, 40.44], [3.38, 1.16, 40.44], [4.7, 1.13, 38.24], [-0.65, 5.8, 38.24], [6.03, 3.43, 38.25], [6.72, 2.3, 36.05], [4.01, 2.26, 36.06], [5.4, -0.01, 36.06], [-1.34, 4.63, 33.84], [5.39, 2.33, 33.88], [0.01, 6.93, 33.86], [4.69, 3.39, 31.68], [6.05, 1.11, 31.72], [3.29, 1.09, 31.65]], "largest_force_eV_per_A": 0.031}, "notes_on_the_results": {"warnings": ["The slab of RuAl₂ carries a field, by which its levels are put 0.16 eV lower at the interface than in its middle. The values are less sure for that.", "Alone, the slab of RuAl₂ has states deep in its gap, as a face that isn't fully reconstructed does. Its bare levels, the dipole and the work may therefore be far from a real surface's, and so may the line-up where the crystals hardly bond.", "In r²SCAN's narrower gaps the two crystals' bands overlap, so charge that passes between them may make the offsets too small."]}, "run_times": ["structure search with the learned potential PET-MAD and D3 (147 atoms): 148 s on 16 vCPUs (AMD EPYC).", "r²SCAN+rVV10 potentials and edges of a bulk crystal in our DFT code, 2 runs (6 to 8 atoms): 6 to 8 s each on 16 vCPUs (AMD EPYC, Intel Xeon).", "HSE06 band edges of a bulk crystal in our DFT code, 2 runs (6 to 8 atoms): 12 to 14 s each on 16 vCPUs (Intel Xeon).", "r²SCAN+rVV10 relaxation of a slab in our DFT code, 3 runs (48 to 147 atoms): 28 to 451 s each on 16 vCPUs (AMD EPYC).", "r²SCAN+rVV10 single point of a slab in our DFT code, 3 runs (48 to 147 atoms): 58 to 272 s each on 16 vCPUs (AMD EPYC)."]}